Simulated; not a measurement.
{"formula": "Ba2CaMnN4", "space_group": "Pbca", "property": "magnetic ground state among collinear orders", "method": {"name": "r²SCAN", "program": "dft", "known_error": "On metals of V to Ni other than oxides and halides in our tests, it told rightly whether a magnet has a net moment or is an antiferromagnet in 82 of 96, made strong magnets' net moments 14% too large on average, and gave moments to 13 of 22 that have no magnetic order. Its competing phases and elements may have used any of our builds. Put on one zero, their energies agreed within 0.13 meV per atom in nine of ten, but about one magnetic run in fifty ended in another state."}, "notes": ["The moments are spins alone, and a site's is that within a sphere whose radius is about 0.4 of its atom's shortest bond.", "The polarisation is averaged over about 0.1 eV.", "r²SCAN can give a metal moments that are too large, or that the real one lacks, and can choose the wrong order."], "caution": "Some of these results are doubtful; see the notes after them.", "values": {"magnetic_order": "ferromagnetic", "kind_of_order_is_decided_in_this_method": false, "net_moment_μB_per_formula_unit": 1.0, "magnetisation_T": 0.083, "site_moments_μB": {"Mn": 0.79}, "spin_polarisation_at_fermi_level_percent": 100, "whole_band_gap_of_the_insulating_spin_eV": 1.82, "list_of_orders": [{"order": "parallel spins", "energy_meV_per_magnetic_atom": 0}, {"order": "spins opposed in none of the Mn–Mn pairs at 5.45 Å and half at 5.81 Å", "energy_meV_per_magnetic_atom": 3.0}, {"order": "spins opposed in half of the Mn–Mn pairs at 5.45 Å and none at 5.81 Å", "energy_meV_per_magnetic_atom": 3.7}, {"order": "spins opposed in 1/4 of the Mn–Mn pairs at 5.45 Å and 1/4 at 5.81 Å", "energy_meV_per_magnetic_atom": 5.0}, {"order": "spins opposed in all of the Mn–Mn pairs at 5.45 Å and none at 5.81 Å", "energy_meV_per_magnetic_atom": 5.5}]}, "structure": {"cell": {"a": 9.673, "b": 11.564, "c": 10.099}, "sites": [["Ba", "8c", 0.1155, 0.1436, 0.0346], ["Ba", "8c", 0.1887, 0.6169, 0.7405], ["Ca", "8c", 0.036, 0.6046, 0.1151], ["Mn", "8c", 0.2202, 0.6224, 0.4066], ["N", "8c", 0.0971, 0.534, 0.3342], ["N", "8c", 0.137, 0.7266, 0.502], ["N", "8c", 0.1735, 0.1906, 0.2952], ["N", "8c", 0.1735, 0.0374, 0.5058]], "relaxed_in": "r²SCAN", "starting_structure": "a guess, made by putting other elements into another crystal's structure, and relaxing or resizing it with learned potentials"}, "ground_state": {"method": "r²SCAN", "program": "dft", "energy_above_hull_meV_per_atom": 0}, "notes_on_the_results": {"notes": ["By their coarse meshes of k-points, the list's energies can be several meV off.", "The magnetic order is undecided, since the lowest states are too close to rank with confidence. One of them has opposed spins and no net moment, and the values are for another.", "This is the lowest state found from 38 collinear starts. The list's distances and energies, per Mn, are from rougher runs with fewer k-points, on the structure relaxed from parallel spins. With the full k-points, and relaxed only where that promised a gain, the best other state of short period (spins opposed in half of the pairs at 5.45 Å and none at 5.81 Å) lies 3.7 meV per Mn higher. An order that turns over less often, as with two layers up and two down, or unevenly, as with one spin in four, lies closer to parallel spins, at +2.1 meV per Mn with the full k-points, but isn't counted as the best other state. The list leaves out further states, from +5.7 up.", "The ground state's Fermi level lies about 0.5 eV above a gap of about 0.8 eV, with 8 electrons between them for every 64 atoms. It is a half-metal, with its gap in the minority spin.", "Without a U, r²SCAN may turn an insulating nitride with moments into a metal: in our tests HSE06 opened a gap of over 0.3 eV in 12 of 40 such metals."]}}